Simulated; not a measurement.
{"property": "segregation of a dopant, solute or vacancy to a planar fault", "host": "RuAl", "host_structure": "B2", "fault": "antiphase boundary on (1 1 2), with a shift of 1/2[1 1 -1]", "guest": "V on a site of Ru", "series": ["Guests on sites of Ru at the antiphase boundary on (1 1 2), with a shift of 1/2[1 1 -1] in B2 RuAl"], "definition": "A segregation energy is that of the cell with the guest at a site, less that with it at the reference, 11.6 Å from the fault's middle. A negative one means that the fault binds the guest. As the clean fault relaxed, its two sides moved 0.5 Å sideways from the ideal structure's.", "method": "r²SCAN, with plane waves and PAW, in a fixed periodic cell of 160 sites, in which the faults lie 24 Å apart and the guest 8.4 Å from its images. The learned potential PET-MAD, which knows no charge, relaxed 15 starts, with the guest or its neighbours pushed off each site. r²SCAN relaxed every atom, from each ideal site and from a form off it, keeping each start's symmetry. The plane waves faded out smoothly about a cutoff of 450 eV, with Gaussian smearing of 0.2 eV, and energies are taken to zero width. It was relaxed on 3×3×1 k-points, and its energy is on 9×7×2. The DFT code's search for lower electronic states ran on each final structure, on the coarser mesh, and included magnetic ones. PBEsol and RPBE repeated the main sites as single points on r²SCAN's structures, at 360 and 360 eV. The structures were scaled by 0.998 for PBEsol and 1.013 for RPBE, which brings the pure host to that functional's own volume. There is no spin–orbit coupling, and no vibration or temperature. Neighbours are listed out to 3.15 Å, or to 1.22 times the nearest one's distance if that is more. The ideal sites, and any forms of the potential's, were relaxed both from a moment of 2 μB on the guest and from none.", "known_errors": "These segregation energies haven't been checked against measurements. Wider or longer cells, or denser k-meshes, moved the energies of ten substitutional solutes in nonmagnetic elemental metals by 0.005 eV (5%) on average, and at most by 0.02. Larger cells weren't tried in compounds. A search with three times the starts and no symmetry changed one of 13 cases drawn at random, none of them an interstitial, by over 0.01 eV. That was Ni in TiN, by 0.06, which can leave its site in several directions. A metal's expansion is an estimate, corrected by the finer mesh's stress and a guessed stiffness, and can differ by 0.05 Å from its relaxed structure's.", "doubts": ["Some of these results are doubtful; see the notes after them."], "segregation_energy_on_the_site_nearest_the_fault's_middle_eV": {"r2SCAN": -1.246, "PBEsol": -1.281, "RPBE": -1.159}, "agreement": "The methods agree on the sign. They span 0.122, or 10% of their mean size.", "sites": [{"height_ang": -0.59, "segregation_energy_eV": {"r2SCAN": -1.246, "PBEsol": -1.281, "RPBE": -1.159}, "r2SCAN": {"without_the_guest": {"neighbours_ang": "2 Ru at 2.499, 1 Al at 2.580, 1 Al at 2.591, 1 Al at 2.643, 2 Al at 2.650, 1 Ru at 2.697, 2 Ru at 2.894, 1 Al at 2.903, 1 Ru at 2.975", "bader_charge_e": -1.26}, "neighbours_ang": "2 Ru at 2.374, 1 Ru at 2.443, 1 Al at 2.651, 1 Al at 2.683, 2 Al at 2.753, 1 Al at 2.811, 1 Al at 2.892, 1 Ru at 3.016, 2 Ru at 3.089, 2 Al at 3.117", "move_off_the_site_ang": 0.28, "bader_charge_e": 0.84, "segregation_on_the_coarser_mesh_eV": -1.25}}, {"height_ang": -1.69, "segregation_energy_eV": {"r2SCAN": 0.22, "PBEsol": 0.219, "RPBE": 0.259}, "r2SCAN": {"without_the_guest": {"neighbours_ang": "2 Al at 2.511, 1 Al at 2.589, 1 Al at 2.594, 2 Al at 2.648, 1 Ru at 2.697, 1 Al at 2.722, 1 Al at 2.814, 2 Ru at 2.894, 1 Ru at 3.060, 2 Ru at 3.076", "bader_charge_e": -2.3}, "neighbours_ang": "1 Ru at 2.536, 1 Al at 2.591, 2 Al at 2.618, 2 Al at 2.687, 1 Al at 2.736, 1 Al at 2.804, 2 Ru at 2.813, 1 Ru at 2.937, 1 Al at 2.971, 2 Ru at 3.085", "move_off_the_site_ang": 0.14, "bader_charge_e": 0.61, "moment_muB": 1.62, "segregation_on_the_coarser_mesh_eV": 0.215}}, {"height_ang": -3.02, "segregation_energy_eV": {"r2SCAN": 0.307}, "r2SCAN": {"without_the_guest": {"neighbours_ang": "1 Al at 2.486, 2 Al at 2.516, 1 Al at 2.580, 3 Al at 2.590, 1 Al at 2.602, 1 Ru at 2.975, 2 Ru at 2.997, 1 Ru at 3.002, 2 Ru at 3.076", "bader_charge_e": -2.39}, "neighbours_ang": "1 Ru at 2.555, 1 Al at 2.567, 2 Ru at 2.642, 3 Al at 2.650, 2 Al at 2.705, 1 Al at 2.737, 1 Al at 2.755", "move_off_the_site_ang": 0.32, "bader_charge_e": 0.77, "segregation_on_the_coarser_mesh_eV": 0.305}}, {"height_ang": -10.35, "segregation_energy_eV": {"r2SCAN": -0.02}, "r2SCAN": {"without_the_guest": {"neighbours_ang": "8 Al at 2.583, 6 Ru at 2.983", "bader_charge_e": -2.12}, "neighbours_ang": "1 Ru at 2.569, 1 Al at 2.621, 2 Al at 2.659, 1 Al at 2.706, 1 Al at 2.726, 3 Al at 2.758, 2 Ru at 2.770, 2 Ru at 2.964, 1 Ru at 3.089", "move_off_the_site_ang": 0.19, "bader_charge_e": 0.8, "segregation_on_the_coarser_mesh_eV": -0.021}}, {"height_ang": -11.57, "role": "the reference", "stands_at_eV": 0.0, "r2SCAN": {"without_the_guest": {"neighbours_ang": "8 Al at 2.583, 6 Ru at 2.983", "bader_charge_e": -2.12}, "neighbours_ang": "1 Ru at 2.532, 1 Al at 2.647, 2 Al at 2.653, 1 Al at 2.672, 1 Al at 2.735, 3 Al at 2.760, 2 Ru at 2.865, 2 Ru at 2.882, 1 Ru at 3.105", "move_off_the_site_ang": 0.18, "bader_charge_e": 0.8}}], "relaxation_volume_at_the_reference_from_the_cell's_pressure_r2SCAN_ang3": 2.7, "clean_fault_r2SCAN": {"energy_mJ_per_m2": 942, "expansion_along_the_normal_ang": 0.1, "volume_for_each_site_ang3": 13.33}, "perfect_crystal_r2SCAN": {"space_group": "Pm-3m (221)", "unstrained_cell_to_which_the_indices_refer": {"a_ang": 2.983, "b_ang": 2.983, "c_ang": 2.983, "alpha": 90.0, "beta": 90.0, "gamma": 90.0}, "bulk_modulus_at_fixed_shape_and_sites_GPa": 220}, "structures_r2SCAN": {"about": "The atoms are those nearest the guest, in Å from it, with z along the fault's normal.", "cell_ang": [[8.438, 0.0, 0.0], [0.0, 10.334, 0.0], [0.0, -1.344, 24.459]], "at_a_height_of_-0.59_ang": ["V 0.000 0.000 0.000", "Ru 2.060 0.593 1.020", "Ru -2.060 0.593 1.020", "Ru 0.000 -1.109 2.177", "Al 0.000 -2.633 -0.315", "Al 0.000 2.660 -0.351", "Al 2.141 -0.787 -1.541", "Al -2.141 -0.787 -1.541", "Al 0.000 1.511 2.370", "Al 0.000 1.012 -2.709", "Ru 0.000 -1.561 -2.580", "Ru 2.115 1.793 -1.361", "Ru -2.115 1.793 -1.361", "Al 2.110 -1.994 1.134", "Al -2.111 -1.994 1.134", "Al 2.091 3.186 1.148", "Al -2.091 3.186 1.148", "Al 2.115 -0.301 3.537", "Al -2.115 -0.301 3.537", "Ru 2.125 -3.386 -1.352", "Ru -2.125 -3.386 -1.352", "Ru 4.219 0.148 -0.251", "Al 0.000 -3.693 2.377", "Ru 2.103 0.149 -3.911", "Ru -2.103 0.149 -3.911", "Ru 0.000 3.585 -2.674", "Ru 0.000 4.092 2.185", "Ru 2.106 2.286 3.478", "Ru -2.107 2.286 3.478", "Ru 0.000 0.546 4.723"], "at_the_reference": ["V 0.000 0.000 0.000", "Ru 0.000 1.451 2.074", "Al 0.000 2.640 -0.185", "Al -2.268 0.790 1.129", "Al 2.268 0.790 1.129", "Al 0.000 -1.076 2.446", "Al 0.000 -2.731 -0.154", "Al -2.154 -1.004 -1.403", "Al 2.154 -1.004 -1.403", "Al 0.000 0.769 -2.653", "Ru -2.026 1.550 -1.305", "Ru 2.026 1.550 -1.305", "Ru -2.031 -1.760 1.041", "Ru 2.031 -1.760 1.041", "Ru 0.000 -1.793 -2.535", "Ru -2.108 3.340 1.079", "Ru 2.108 3.340 1.079", "Ru -2.107 -0.110 3.516", "Ru 2.107 -0.110 3.516", "Ru 4.219 -0.126 -0.158", "Ru 0.000 3.345 -2.602", "Ru 0.000 -3.586 2.294", "Ru -2.115 -0.112 -3.803", "Ru 2.115 -0.112 -3.803", "Ru -2.112 -3.560 -1.366", "Ru 2.112 -3.560 -1.366", "Al 0.000 4.162 2.293", "Al -2.073 2.472 3.505", "Al 2.073 2.472 3.505", "Al 0.000 0.752 4.710"]}, "notes_on_the_results": {"doubts": ["The guest's moment differs by over 1 μB between sites, so their energies are of unlike magnetic states.", "In PBEsol the largest moments at the main sites are 0, 0 and 0.51 μB, unlike r²SCAN's, so its energies are of another magnetic state."]}, "run_times": ["r²SCAN relaxation of the perfect crystal, in the DFT code (2 atoms): 15 s on 8 vCPUs (AMD EPYC).", "a search of a boundary's structures on the learned potential PET-MAD (40 atoms): 31 s on 16 vCPUs (Intel Xeon).", "r²SCAN relaxation of a fault, with single points of it and of the perfect crystal, in the DFT code (40 atoms): 887 s on 16 vCPUs (AMD EPYC).", "a search of a guest's sites and forms on the learned potential PET-MAD (160 atoms): 50 s on 16 vCPUs (Intel Xeon).", "r²SCAN runs of the wide cell without a guest, in the DFT code, 2 runs (160 atoms): 278 to 397 s each on 16 vCPUs (AMD EPYC, Intel Xeon Platinum 8375C).", "r²SCAN relaxation and single point of a guest at one site, in the DFT code, 4 runs (160 atoms): 1,489 to 2,553 s each on 16 vCPUs (AMD EPYC, Intel Xeon).", "r²SCAN relaxation and single point of a guest at one site, in the DFT code, 15 runs (160 atoms): 57 to 134 s each on one H100.", "r²SCAN relaxation and single point of a guest at one site, in the DFT code (160 atoms): 2,662 s on 32 vCPUs (Intel Xeon).", "PBEsol search for the perfect crystal's volume, in the DFT code (2 atoms): 6 s on 8 vCPUs (AMD EPYC).", "PBEsol single points on r²SCAN's structures, in the DFT code, 2 runs (160 atoms): 429 to 620 s each on 16 vCPUs (AMD EPYC).", "PBEsol single points on r²SCAN's structures, in the DFT code (160 atoms): 42 s on one H100.", "RPBE search for the perfect crystal's volume, in the DFT code (2 atoms): 9 s on 8 vCPUs (AMD EPYC).", "RPBE single points on r²SCAN's structures, in the DFT code, 2 runs (160 atoms): 470 to 673 s each on 16 vCPUs (AMD EPYC).", "RPBE single points on r²SCAN's structures, in the DFT code (160 atoms): 30 s on one H100."]}